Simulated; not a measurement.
{"formula": "InW3O9", "space_group": "P6mm", "property": "magnetic ground state among collinear orders", "method": {"name": "r²SCAN", "program": "dft", "known_error": "On oxides and halides that come out as metals without a U in our tests, it told rightly whether a magnet has a net moment or is an antiferromagnet in 25 of 44, and gave moments to 32 of 38 that have no magnetic order. Its competing phases and elements may have used any of our builds. Put on one zero, their energies agreed within 0.13 meV per atom in nine of ten, but about one magnetic run in fifty ended in another state."}, "notes": ["The values leave out spin–orbit coupling."], "values": {"magnetic_order": "none", "kind_of_order_is_decided_in_this_method": true, "net_moment_μB_per_formula_unit": 0.0}, "structure": {"cell": {"a": 7.408, "c": 3.8}, "sites": [["In", "1a", 0, 0, 0], ["W", "3c", 0.5, 0, 0.2295], ["O", "3c", 0.5, 0, 0.7259], ["O", "6e", 0.2109, 0.7891, 0.2239]], "relaxed_in": "r²SCAN", "starting_structure": "a guess, made by putting other elements into another crystal's structure, and relaxing or resizing it with learned potentials"}, "ground_state": {"method": "r²SCAN", "program": "dft", "energy_above_hull_meV_per_atom": 11}, "notes_on_the_results": {"notes": ["In r²SCAN+U the crystal comes out ferromagnetic instead.", "No lower state came from starting with parallel or opposed spins. The first, coarse run had moments, which died in the relaxation.", "The ground state's Fermi level lies about 1.1 eV above a gap of about 0.9 eV, with 1 electron between them for every 13 atoms."]}}